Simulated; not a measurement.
{"formula": "RaAl2S4", "space_group": "Cccm", "property": "Bader charges", "method": {"name": "r²SCAN+rVV10, with Bader's analysis of the density", "program": "our DFT code", "known_error": "In our tests on over 100 crystals, our DFT code's and VASP's mean charges of an element differed by 0.01 e in the median, and by about 0.3 e at most, in perchlorates, where our DFT code's match a calculation with all the electrons."}, "notes": ["A Bader charge is not an oxidation state: in a salt it's usually smaller, and in an alloy it also counts how the atoms share the space.", "Our own script averages the atoms' charges, and gives any maximum of the density on a bond between two like atoms of a non-metal or metalloid to those atoms.", "The values leave out spin–orbit coupling.", "The remaining notes are on the crystal's structure and ground state.", "Nearly all the compounds of Ra from which the hull is built are copies of like elements' compounds, so a missing competing phase is likelier than usual.", "The gap in r²SCAN+rVV10 is typically 20 to 30% too narrow, by our tests."], "structure": {"cell": {"a": 5.906, "b": 11.182, "c": 11.238}, "sites": [["Ra", "4a", 0, 0, 0.25], ["Al", "8l", 0.0006, 0.2573, 0], ["S", "8k", 0.25, 0.25, 0.1525], ["S", "8l", 0.2395, 0.9028, 0]], "relaxed_in": "r²SCAN+rVV10", "starting_structure": "a guess, made by putting other elements into another crystal's structure, with its cell estimated from like compounds, by learned potentials and a fit to DFT's volumes"}, "values": {"mean_charges_e": {"Ra": 1.59, "Al": 2.35, "S": -1.57}, "mean_basin_volumes_Å3": {"Ra": 31.2, "Al": 5.1, "S": 35.1}}, "ground_state": {"method": "r²SCAN+rVV10", "program": "our DFT code", "energy_above_hull_meV_per_atom": 0, "magnetic_order": "none"}, "notes_on_the_results": {"notes": ["The basins leave out 2% of the cell, where the density is under 0.001 electrons per bohr³."]}, "run_times": {"this_property": ["Our DFT code, r²SCAN+rVV10 single point with Bader charges (14 atoms, 120 k-points): 64 s on 4 vCPUs (Intel Xeon)."]}}